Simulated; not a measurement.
{"material": "amorphous Si₇₁Al₂₂Ti₇ oxynitride with 14% N", "family": "silicate, aluminate and oxynitride glasses", "design": {"Al": 22, "Mg": 0, "Sr": 0, "La": 0, "Y": 0, "Sc": 0, "Ta": 0, "Ti": 7, "nitrogen": 14}, "nominal_atomic_percent": {"Si": 25.67, "Al": 7.95, "Ti": 2.53, "O": 54.91, "N": 8.94}, "method": "One small cell of this glass, which a learned potential quenched from the melt. r²SCAN in the DFT code relaxed the atoms without spin, in a cell whose volume the potential had set, and HSE06 was run on the result. A gap lies between a cell's highest filled and lowest empty levels at Γ, so tail and defect states count. The formation energy is from the elements' crystals and O₂ and N₂ molecules, with no correction. The quench is many orders of magnitude faster than any real melt's, and the glass has no hydrogen or pores, so a deposited film may be denser or lighter. This composition may crystallise, unmix or lose nitrogen when it is really melted.", "check_against_measurements": "None of these values has been checked against measurements.", "atoms_in_the_cell": {"Al": 7, "N": 7, "O": 44, "Si": 20, "Ti": 2}, "shows_crystalline_order": false, "formation_energy_ev_per_atom": -2.654, "r2scan_gap_ev": 1.244, "hse06_gap_ev": 2.29, "relaxation": {"converged": true, "steps": 8, "energy_change_ev": -0.111, "largest_force_left_ev_per_angstrom": 0.026}, "structure_from_the_learned_potential": {"cubic_cell_side_angstrom": 10.302, "positions_angstrom": {"Al": [[5.639, 4.563, 0.911], [8.467, 0.317, 2.665], [6.077, 2.504, 2.645], [2.563, 9.637, 9.471], [8.025, 9.118, 0.499], [4.388, 2.111, 10.008], [1.197, 6.723, 3.82]], "N": [[0.136, 2.547, 1.087], [7.243, 6.71, 2.743], [5.136, 5.524, 4.404], [4.016, 5.46, 0.584], [4.339, 6.26, 8.237], [4.733, 3.343, 8.636], [4.793, 8.094, 3.139]], "O": [[2.389, 4.52, 8.912], [9.566, 4.527, 9.557], [5.246, 7.962, 10.294], [5.492, 2.709, 0.956], [9.776, 10.279, 3.713], [1.162, 1.495, 6.707], [1.747, 9.806, 5.18], [6.397, 4.243, 2.6], [9.15, 5.114, 1.703], [8.797, 1.289, 6.444], [4.282, 0.259, 9.816], [6.638, 1.464, 7.973], [2.939, 2.85, 0.595], [3.681, 1.169, 5.992], [9.799, 1.293, 8.895], [1.824, 0.661, 2.841], [0.177, 5.704, 4.706], [4.048, 7.623, 5.807], [6.954, 8.752, 4.553], [2.423, 9.827, 7.765], [9.144, 5.694, 7.132], [7.422, 3.951, 8.079], [8.617, 7.51, 0.496], [3.3, 4.417, 6.375], [7.882, 5.091, 4.82], [1.306, 4.89, 1.0], [5.034, 8.889, 7.919], [8.891, 7.532, 5.534], [9.183, 0.143, 0.922], [1.431, 0.321, 0.059], [2.814, 6.151, 4.036], [6.297, 0.741, 5.521], [7.681, 9.395, 7.008], [7.473, 1.641, 2.899], [7.294, 9.308, 2.133], [9.942, 3.382, 7.316], [6.952, 5.448, 0.276], [2.783, 7.945, 9.894], [5.654, 3.098, 6.195], [1.107, 8.284, 3.197], [2.38, 3.487, 3.4], [6.927, 9.798, 9.683], [6.483, 7.13, 6.642], [4.815, 2.442, 3.934]], "Si": [[2.668, 4.493, 0.217], [2.3, 0.369, 6.426], [4.043, 6.906, 9.881], [4.255, 7.038, 4.269], [10.11, 4.223, 0.743], [8.979, 4.412, 8.069], [5.07, 1.77, 5.414], [3.729, 4.633, 7.96], [6.442, 8.221, 3.091], [10.037, 1.795, 7.353], [6.701, 5.412, 3.733], [5.432, 9.344, 9.43], [7.5, 8.202, 5.948], [7.996, 6.22, 1.245], [9.117, 5.924, 5.526], [6.149, 3.028, 7.759], [4.952, 7.437, 7.144], [0.008, 1.089, 0.13], [1.005, 9.814, 3.73], [7.363, 0.64, 6.755]], "Ti": [[3.633, 4.35, 4.585], [1.8, 2.323, 2.152]]}}, "structure_relaxed_by_dft": {"cubic_cell_side_angstrom": 10.302, "positions_angstrom": {"Al": [[5.645, 4.554, 0.906], [8.482, 0.317, 2.678], [6.113, 2.487, 2.633], [2.559, 9.618, 9.471], [8.018, 9.109, 0.514], [4.409, 2.09, 10.001], [1.164, 6.783, 3.882]], "N": [[0.149, 2.533, 1.087], [7.201, 6.701, 2.729], [5.103, 5.541, 4.392], [4.02, 5.448, 0.585], [4.335, 6.259, 8.255], [4.733, 3.333, 8.624], [4.778, 8.11, 3.121]], "O": [[2.381, 4.518, 8.913], [9.539, 4.491, 9.56], [5.277, 7.939, 0.013], [5.526, 2.693, 0.937], [9.773, 0.004, 3.754], [1.201, 1.507, 6.726], [1.761, 9.813, 5.183], [6.39, 4.232, 2.604], [9.157, 5.115, 1.704], [8.84, 1.246, 6.438], [4.276, 0.239, 9.815], [6.644, 1.472, 7.934], [2.97, 2.844, 0.583], [3.715, 1.148, 5.988], [9.818, 1.286, 8.896], [1.804, 0.7, 2.841], [0.136, 5.715, 4.689], [4.046, 7.634, 5.821], [6.92, 8.743, 4.564], [2.449, 9.826, 7.765], [9.15, 5.687, 7.135], [7.409, 3.96, 8.035], [8.599, 7.503, 0.495], [3.293, 4.433, 6.391], [7.841, 5.101, 4.84], [1.306, 4.85, 0.991], [5.046, 8.872, 7.94], [8.876, 7.532, 5.54], [9.198, 0.121, 0.926], [1.438, 0.318, 0.064], [2.787, 6.225, 4.061], [6.335, 0.752, 5.482], [7.656, 9.389, 7.019], [7.542, 1.681, 2.881], [7.292, 9.314, 2.153], [9.941, 3.368, 7.302], [6.958, 5.435, 0.272], [2.793, 7.935, 9.897], [5.645, 3.094, 6.164], [1.081, 8.32, 3.202], [2.384, 3.511, 3.392], [6.907, 9.831, 9.729], [6.469, 7.112, 6.639], [4.834, 2.372, 3.886]], "Si": [[2.677, 4.484, 0.21], [2.327, 0.376, 6.432], [4.055, 6.905, 9.905], [4.247, 7.089, 4.275], [10.099, 4.208, 0.744], [8.972, 4.392, 8.058], [5.082, 1.76, 5.377], [3.727, 4.641, 7.974], [6.43, 8.223, 3.092], [10.06, 1.784, 7.352], [6.684, 5.405, 3.725], [5.438, 9.322, 9.45], [7.474, 8.196, 5.955], [7.988, 6.215, 1.247], [9.083, 5.928, 5.533], [6.145, 3.021, 7.722], [4.945, 7.431, 7.154], [0.013, 1.072, 0.13], [1.004, 9.848, 3.747], [7.379, 0.639, 6.727]], "Ti": [[3.582, 4.44, 4.594], [1.821, 2.343, 2.143]]}}, "run_times": ["a learned potential's quench at 7 K/ps in LAMMPS, 4 melts to a run, 4 runs (401 atoms): 4,087 to 4,168 s each on 4 vCPUs (AMD EPYC).", "a learned potential's quench of 6 small cells in LAMMPS (80 atoms): 190 s on 4 vCPUs (AMD EPYC).", "r²SCAN relaxation, 6 runs (78 to 83 atoms): 17 to 73 s each on 16 vCPUs (AMD EPYC).", "r²SCAN single point, 6 runs (78 to 83 atoms): 5 to 17 s each on 16 vCPUs (AMD EPYC, Intel Xeon).", "HSE06 single point, 6 runs (78 to 83 atoms): 13 to 59 s each on 16 vCPUs (AMD EPYC, Intel Xeon)."]}